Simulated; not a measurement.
{"solid": "Rh", "about": "An element, for the thermochemistry of conductors' atomic layer deposition. It was relaxed from a database's structure, with no shaking. No other forms were searched, so this needn't be the lowest or the usual one.", "method": "Plane-wave PAW DFT, with no Hubbard U or spin–orbit coupling. rev-vdW-DF2 made the structures, and the other functionals are single points on those. Each energy had a search for lower electronic states, and is extrapolated to no smearing. optB88-vdW is close kin to rev-vdW-DF2, so their agreement shows little, and RPBE has no dispersion, which leaves layered and molecular crystals strained or unbound. Every functional's thermal terms come from rev-vdW-DF2's harmonic phonons (by phonopy), at a fixed volume, with no electronic, magnetic or configurational entropy. Melting, sublimation and other changes of phase are ignored.", "in_rev-vdW-DF2": {"space_group": "Fm-3m (225)", "volume_in_Å³_an_atom": 13.84, "shortest_distances_in_Å": {"Rh–Rh": 2.695}, "structure": {"cell": {"a_Å": 2.695, "b_Å": 2.695, "c_Å": 2.695, "alpha": 60.0, "beta": 60.0, "gamma": 60.0}, "fractional_positions": "Rh 0.0000 0.0000 0.0000"}, "phonons": {"atoms_in_the_supercell": 64, "highest_in_cm⁻¹_with_no_LO–TO_splitting": 242, "zero_point_energy_in_eV_an_atom": 0.032, "entropy_at_298_K_in_J/K_a_mole_of_formula_units": 31.4}}, "relaxed_in_each_other_functional": {"r²SCAN+rVV10": {"volume_changes_by_percent": -1.8}, "optB88-vdW": {"volume_changes_by_percent": 1.8}, "RPBE": {"volume_changes_by_percent": 3.3}}, "run_times": ["rev-vdW-DF2 relaxation of a crystal (1 atoms): 4 s on 16 vCPUs (AMD EPYC).", "rev-vdW-DF2 single point, with a search for lower electronic states (1 atoms): 7 s on 16 vCPUs (AMD EPYC).", "r²SCAN+rVV10 single point, with a search for lower electronic states (1 atoms): 9 s on 16 vCPUs (AMD EPYC).", "optB88-vdW single point, with a search for lower electronic states (1 atoms): 7 s on 16 vCPUs (AMD EPYC).", "RPBE single point, with a search for lower electronic states (1 atoms): 7 s on 16 vCPUs (AMD EPYC).", "rev-vdW-DF2 forces for phonopy's finite displacements, in the DFT code (64 atoms): 134 s on 16 vCPUs (AMD EPYC).", "r²SCAN+rVV10 relaxation of a crystal (1 atoms): 4 s on 16 vCPUs (AMD EPYC).", "optB88-vdW relaxation of a crystal (1 atoms): 4 s on 16 vCPUs (AMD EPYC).", "RPBE relaxation of a crystal (1 atoms): 4 s on 16 vCPUs (AMD EPYC)."]}